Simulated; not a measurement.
{"subject": "Segregation of Cl to the Σ3 (112)[1-10] symmetric tilt boundary of Cu (fcc)", "series": ["Guests at the Σ3 (112)[1-10] symmetric tilt boundary of Cu (fcc), in which the guest changes", "Cl at the grain boundaries of Cu (fcc), in which the boundary changes", "Cl at the Σ3 (112)[1-10] symmetric tilt boundary of fcc metals, in which the host changes"], "method": "Plane-wave PAW r²SCAN, at a cutoff of 450 eV, with no spin–orbit coupling, zero-point energy or entropy. The periodic cell has 232 sites and one guest for every 0.63 nm² of the boundary, 8.0 Å from its images. Its size is fixed, and its second boundary, whose atoms are held, is 21.3 Å away. The learned potential PET-MAD proposed forms at the boundary from 68 starts. r²SCAN relaxed 8 of those forms, mostly the likeliest to be lowest. The perfect crystal, in a cell of 108 sites, was searched likewise. The starts had the guest both on sites and in holes, and an atom that it replaces goes to the perfect crystal. A guest beside a vacancy wasn't tried, and a large one may lie lower there. Relaxations ran to 0.015 eV/Å, looser than the program's default, on 6 k-points with a Gaussian smearing of 0.25 eV. Each energy is a single point on 21 k-points, at a smearing of 0.15 eV, with a search for lower electronic states, extrapolated to no smearing. In those the program solves a few k-points and interpolates to the rest, which isn't its default, and the search's trials take a coarser mesh. The other cells' meshes are about as dense. The other methods are such single points on r²SCAN's lowest structures, scaled to their own volume of Cu: PBEsol (390 eV, lengths × 0.9964) and RPBE (390 eV, lengths × 1.0269). Neighbours are an element's atoms up to 1.25 times as far as its nearest. A segregation energy is a form's energy less that of the guest's lowest form in the perfect crystal, so a negative one means that the boundary binds it. Whether the guest would dissolve or precipitate isn't tested.", "known_errors": "In our tests on 14 cases in metals, twice the area moved the lowest segregation energy by 0.04 eV on average (6% of the mean size, and at most 0.20 eV), and the change in the work of separation by 0.05 eV on average (5% of the mean size, and at most 0.39 eV). Harder searches on other potentials found a form over 0.05 eV lower, in the bulk or at the boundary, in none of 40 random cases, and on the faces in 1 of 40.", "lab_check": "This sort missed its lab check, of segregation energies in metals. Differences between guests' enthalpies in one metal were off by 0.43 eV, or 139% of their measured size. The median of three of our higher-energy boundaries stood for a polycrystal. Ours is the lowest site's energy at 0 K, while a measurement is made hot, and averages over many sites.", "clean_boundary": {"method": "r²SCAN", "crystal": "fcc", "sigma": 3, "disorientation_deg": 60.0, "energy_J_m2": 0.657, "excess_volume_A": 0.1, "work_of_separation_J_m2": 2.94, "roomiest_hole_radius_A": 1.91, "roomiest_hole_radius_in_the_bulk_A": 1.79, "repeat_in_coincidence_cells": 1, "found_by": "A search of 1,000 trials on interatomic potentials, ranked by the learned PET-MAD, varied the grains' slide, the boundary's number of atoms and its repeat, at the crystal's composition. r²SCAN relaxed the lowest candidates, and this is the lowest of those that ended soundly, or the simplest that ties with it."}, "in_the_perfect_crystal": [{"form": "in place of Cu", "r²SCAN": {"site_without_the_guest": {"neighbours": "12 Cu at a mean 2.53 Å", "Voronoi_volume_A3": 11.4}, "guest_to_neighbours_A": {"Cu": [2.61, 2.61, 2.61, 2.61, 2.61, 2.61, 2.61, 2.61, 2.61, 2.61, 2.61, 2.62]}, "guest_Voronoi_volume_A3": 12.6, "largest_move_of_the_host_A": 0.09, "guest_Bader_charge_e": -0.61}}], "at_the_boundary": [{"form": "in place of Cu, 0.2 Å from the plane", "such_places_per_nm2": 6.39, "r²SCAN": {"site_without_the_guest": {"neighbours": "11 Cu at a mean 2.51 Å", "Voronoi_volume_A3": 11.7}, "guest_off_that_site_A": 0.63, "guest_to_neighbours_A": {"Cu": [2.39, 2.4, 2.45, 2.59, 2.63, 2.63, 2.71, 2.71, 2.83, 2.84]}, "guest_Voronoi_volume_A3": 13.7, "largest_move_of_the_host_A": 0.57, "guest_Bader_charge_e": -0.61, "segregation_energy_eV": -0.67}}, {"form": "in place of Cu, 0.9 Å from the plane", "such_places_per_nm2": 6.39, "r²SCAN": {"site_without_the_guest": {"neighbours": "12 Cu at a mean 2.58 Å", "Voronoi_volume_A3": 12.0}, "guest_to_neighbours_A": {"Cu": [2.42, 2.52, 2.53, 2.59, 2.59, 2.62, 2.63, 2.72, 2.93, 2.93, 3.0, 3.01]}, "guest_Voronoi_volume_A3": 13.7, "largest_move_of_the_host_A": 0.28, "guest_Bader_charge_e": -0.6, "segregation_energy_eV": -0.57}}, {"form": "in place of Cu, 1.6 Å from the plane (the roomiest site)", "such_places_per_nm2": 6.39, "r²SCAN": {"site_without_the_guest": {"neighbours": "13 Cu at a mean 2.60 Å", "Voronoi_volume_A3": 12.1}, "guest_to_neighbours_A": {"Cu": [2.36, 2.36, 2.59, 2.6, 2.64, 2.65, 2.71, 2.71, 2.95, 2.95]}, "guest_Voronoi_volume_A3": 13.7, "largest_move_of_the_host_A": 0.44, "guest_Bader_charge_e": -0.61, "segregation_energy_eV": -0.49}}, {"form": "in place of Cu, 2.5 Å from the plane", "such_places_per_nm2": 6.39, "r²SCAN": {"site_without_the_guest": {"neighbours": "11 Cu at a mean 2.51 Å", "Voronoi_volume_A3": 11.7}, "guest_to_neighbours_A": {"Cu": [2.36, 2.5, 2.55, 2.55, 2.6, 2.63, 2.63, 2.71, 2.71, 2.76, 2.76]}, "guest_Voronoi_volume_A3": 13.1, "largest_move_of_the_host_A": 0.16, "guest_Bader_charge_e": -0.61, "segregation_energy_eV": -0.42}}, {"form": "in place of Cu, 3.2 Å from the plane", "such_places_per_nm2": 6.39, "r²SCAN": {"site_without_the_guest": {"neighbours": "13 Cu at a mean 2.61 Å", "Voronoi_volume_A3": 12.0}, "guest_to_neighbours_A": {"Cu": [2.4, 2.57, 2.57, 2.57, 2.58, 2.61, 2.62, 2.84, 2.85, 2.9, 2.9, 2.96]}, "guest_Voronoi_volume_A3": 13.5, "largest_move_of_the_host_A": 0.31, "guest_Bader_charge_e": -0.6, "segregation_energy_eV": -0.41}}, {"form": "interstitial, 1.5 Å from the plane", "such_places_per_nm2": 6.39, "r²SCAN": {"nearest_site_of_the_clean_cell_A": 1.42, "guest_to_neighbours_A": {"Cu": [2.28, 2.29, 2.3, 2.3, 2.37]}, "guest_Voronoi_volume_A3": 13.3, "largest_move_of_the_host_A": 0.91, "guest_Bader_charge_e": -0.6, "segregation_energy_eV": 0.03}}], "lowest_form": {"segregation_energy_eV": {"r²SCAN": -0.67, "PBEsol": -0.52, "RPBE": -0.55}, "agreement": "The methods agree on the sign. In r²SCAN, PBEsol and RPBE the boundary binds the guest. They span 0.15 eV, or 22% of the largest."}, "cohesion": {"method": "The cell is parted at the weakest cut that was found for the clean boundary (others may be as weak) by 13 Å of vacuum, with a dipole correction, and relaxed. The change in the work of separation is the guest's energy on the faces less that in its lowest form at the boundary (Rice and Wang's measure), so a positive one strengthens it and a negative one embrittles it. This is ideal brittle parting, with no plasticity, and it matters only as far as the guest gathers there. r²SCAN relaxed 4 of the potential's forms on the faces.", "lab_check": "This sort passed its lab check, of the sign of a guest's effect on cohesion in metals. Most of those measurements are loose, and the size of the change is unchecked.", "with_the_guest_in_its_lowest_form_on_or_just_under_either_face": {"form": "added, 1.9 Å beyond the outermost plane of a face", "r²SCAN": {"guest_to_neighbours_A": {"Cu": [2.23, 2.23]}, "largest_move_of_the_host_A": 0.15, "guest_Bader_charge_e": -0.56, "change_in_work_function_eV": 0.6, "segregation_energy_eV": -4.13}, "change_in_work_of_separation_eV_per_guest": {"r²SCAN": -3.46, "PBEsol": -3.35, "RPBE": -3.23}, "at_this_coverage": {"r²SCAN": {"J_m2": -0.89, "percent_of_the_clean_work": -30.1}}, "agreement": "The methods agree on the sign. In r²SCAN, PBEsol and RPBE it lowers the work of separation of the boundary. They span 0.23 eV, or 7% of the largest."}, "with_the_guest_left_where_that_cut_finds_it": {"form": "0.9 Å beyond the outermost plane of a face, with one Cu site left empty 2.1 Å away", "r²SCAN": {"site_without_the_guest": {"neighbours": "7 Cu at a mean 2.48 Å"}, "guest_off_that_site_A": 2.08, "guest_to_neighbours_A": {"Cu": [2.25, 2.47, 2.74]}, "largest_move_of_the_host_A": 0.12, "guest_Bader_charge_e": -0.58, "change_in_work_function_eV": 0.2, "segregation_energy_eV": -3.54}, "change_in_work_of_separation_eV_per_guest": {"r²SCAN": -2.88, "PBEsol": -2.76, "RPBE": -2.64}, "at_this_coverage": {"r²SCAN": {"J_m2": -0.74, "percent_of_the_clean_work": -25.1}}, "agreement": "The methods agree on the sign. In r²SCAN, PBEsol and RPBE it lowers the work of this parting, which isn't the easiest. They span 0.24 eV, or 8% of the largest."}}, "structure": {"about": "The lowest form at the boundary, relaxed in r²SCAN, in Å, from the guest outwards. The boundary is normal to z.", "cell": [[5.057, 6.193, 0.0], [-5.057, 6.193, 0.0], [0.0, 0.0, 42.538]], "atoms": "Cl 0.00 0.00 0.00; Cu -1.31 -1.13 -1.65; Cu 1.32 -1.13 -1.65; Cu 0.00 -1.88 1.58; Cu 0.00 1.02 -2.38; Cu -2.60 0.40 0.07; Cu 2.60 0.39 0.07; Cu -1.31 0.20 2.37; Cu 1.31 0.20 2.37; Cu -1.26 2.32 1.02; Cu 1.27 2.32 1.02; Cu 0.00 3.12 -0.92; Cu 0.00 -3.19 -0.93; Cu -2.54 -1.79 1.40; Cu 2.55 -1.79 1.40; Cu -2.54 0.98 -2.35; Cu 2.55 0.98 -2.35; Cu 0.00 2.26 3.10; Cu 0.01 -1.07 -3.80; Cu -2.52 3.03 -0.92; Cu 2.52 3.03 -0.92; Cu -1.27 -3.88 1.01; Cu 1.27 -3.88 1.01; Cu -3.79 -1.07 -1.53; Cu 3.79 -1.07 -1.53; Cu -1.28 -1.87 3.72; Cu 1.29 -1.87 3.72; Cu -3.80 0.19 2.29; Cu 3.80 0.19 2.29; Cu 0.00 0.17 4.50; Cu -1.26 3.06 -3.06; Cu 1.27 3.06 -3.06; Cu -1.25 -3.15 -3.09; Cu 1.26 -3.15 -3.09; Cu -2.53 2.26 3.11; Cu 2.53 2.26 3.11; Cu 0.00 4.41 1.34; Cu -2.53 -1.07 -3.79; Cu 2.55 -1.07 -3.79; Cu -1.26 0.99 -4.52; Cu 1.28 0.99 -4.52; Cu 0.00 -3.94 3.11; Cu -2.54 0.17 4.51; Cu 2.55 0.17 4.51; Cu 0.00 -5.23 -2.34; Cu 0.00 -5.80 0.07; Cu -1.25 4.33 3.68; Cu 1.26 4.33 3.68; Cu -1.26 2.24 5.24; Cu 1.27 2.24 5.24; Cu -3.79 1.00 -4.54; Cu 3.81 1.00 -4.54; Cu 0.01 3.06 -5.25; Cu 0.01 -3.13 -5.26; Cu -1.26 -1.07 -5.97; Cu 1.27 -1.07 -5.97; Cu 0.01 -1.90 5.92; Cu 0.01 5.12 -3.77; Cu -2.52 3.06 -5.25; Cu 2.53 3.06 -5.25; Cu -1.26 -3.96 5.25; Cu 1.27 -3.96 5.25; Cu -2.53 -1.90 5.92; Cu 2.54 -1.90 5.92; Cu 0.01 0.99 -6.70; Cu -1.26 0.15 6.67; Cu 1.27 0.15 6.67; Cu -3.79 -1.07 -5.96; Cu 3.80 -1.07 -5.96; Cu -2.52 0.99 -6.71; Cu 2.54 0.99 -6.71; Cu 0.01 4.30 5.91; Cu 0.00 -6.02 4.49; Cu -3.79 0.15 6.68; Cu 3.80 0.15 6.68; Cu 0.01 2.21 7.40; Cu -1.26 3.06 -7.43; Cu 1.27 3.06 -7.43; Cu -2.52 2.21 7.41; Cu 2.54 2.21 7.41; Cu -1.26 -3.14 -7.43; Cu 1.28 -3.14 -7.43; Cu 0.01 -1.07 -8.15; Cu 0.01 -3.98 7.41; Cu -1.26 -1.92 8.11; Cu 1.27 -1.92 8.11; Cu 0.01 -5.20 -6.72; Cu -2.52 -1.07 -8.15; Cu 2.54 -1.07 -8.15; Cu 0.01 0.13 8.85; Cu -1.25 0.99 -8.89; Cu 1.27 0.99 -8.89; Cu -2.52 0.13 8.85; Cu 2.54 0.13 8.85; Cu -1.26 4.27 8.11; Cu 1.27 4.27 8.11; Cu 0.01 5.12 -8.15; Cu -3.78 0.99 -8.90; Cu 3.80 0.99 -8.90; Cu -1.25 2.19 9.58; Cu 1.27 2.19 9.58; Cu 0.01 3.05 -9.60; Cu 0.01 -3.14 -9.60; Cu -2.52 3.05 -9.61; Cu 2.54 3.05 -9.61; Cu -1.26 -4.00 9.58; Cu 1.27 -4.00 9.58; Cu -1.25 -1.07 -10.33; Cu 1.28 -1.07 -10.33; Cu 0.01 -1.94 10.29; Cu 0.01 -6.06 8.86; Cu -2.52 -1.94 10.29; Cu 2.54 -1.94 10.29; Cu -3.78 -1.07 -10.33; Cu 3.81 -1.08 -10.33; Cu -1.25 0.11 11.03; Cu 1.27 0.11 11.03; Cu 0.01 0.99 -11.08; Cu 0.01 4.25 10.30; Cu -2.52 0.99 -11.09; Cu 2.54 0.99 -11.08; Cu -3.78 0.11 11.03; Cu 3.80 0.11 11.03; Cu 0.01 2.17 11.76; Cu -2.52 2.17 11.76; Cu 2.54 2.17 11.76; Cu -1.25 3.05 -11.78; Cu 1.28 3.05 -11.78; Cu 0.01 -5.21 -11.08; Cu -1.25 -3.14 -11.78; Cu 1.28 -3.15 -11.78; Cu 0.01 -4.02 11.76; Cu 0.01 -1.08 -12.51; Cu -1.25 -1.97 12.47; Cu 1.28 -1.96 12.47; Cu -2.51 -1.08 -12.51; Cu 2.54 -1.08 -12.51; Cu 0.01 0.09 13.22; Cu -1.25 4.23 12.47; Cu 1.28 4.23 12.47; Cu -1.25 0.98 -13.29; Cu 1.28 0.98 -13.29; Cu -2.52 0.09 13.22; Cu 2.54 0.09 13.22; Cu 0.01 5.12 -12.51; Cu -3.78 0.98 -13.29; Cu 3.81 0.98 -13.29; Cu -1.25 2.15 13.93; Cu 1.28 2.15 13.93; Cu 0.02 3.04 -13.93; Cu 0.02 -3.15 -13.93; Cu -2.51 3.04 -13.93; Cu 2.54 3.04 -13.93; Cu 0.01 -6.10 13.22; Cu -1.25 -4.05 13.93; Cu 1.28 -4.05 13.93; Cu 0.01 -1.99 14.64; Cu -1.25 -1.08 -14.69; Cu 1.28 -1.08 -14.69; Cu -2.51 -1.99 14.64; Cu 2.54 -1.98 14.64; Cu -3.77 -1.08 -14.69; Cu 3.81 -1.08 -14.69; Cu 0.01 4.21 14.64; Cu -1.25 0.07 15.41; Cu 1.28 0.07 15.42; Cu 0.02 0.96 -15.53; Cu -2.51 0.96 -15.53; Cu 2.55 0.96 -15.53; Cu -3.78 0.07 15.41; Cu 3.81 0.07 15.41; Cu 0.02 2.12 16.10; Cu -1.25 3.02 -16.05; Cu 1.28 3.02 -16.05; Cu 0.02 -5.23 -15.53; Cu -1.25 -3.17 -16.05; Cu 1.28 -3.17 -16.05; Cu -2.51 2.12 16.10; Cu 2.54 2.12 16.10; Cu 0.02 -4.07 16.10; Cu 0.02 -1.12 -16.87; Cu -1.25 -2.01 16.81; Cu 1.28 -2.01 16.81; Cu -2.51 -1.12 -16.87; Cu 2.55 -1.12 -16.87; Cu -1.25 4.19 16.81; Cu 1.28 4.19 16.80; Cu 0.02 5.08 -16.87; Cu 0.02 0.05 17.63; Cu -2.51 0.05 17.63; Cu 2.55 0.05 17.63; Cu -1.24 0.85 -17.84; Cu 1.28 0.85 -17.84; Cu -3.77 0.85 -17.84; Cu 3.81 0.85 -17.84; Cu 0.02 2.93 -18.11; Cu 0.02 -3.26 -18.11; Cu -1.25 2.09 18.25; Cu 1.28 2.09 18.25; Cu -2.51 2.93 -18.11; Cu 2.55 2.93 -18.11; Cu 0.02 -6.15 17.63; Cu -1.25 -4.10 18.25; Cu 1.28 -4.10 18.25; Cu 0.02 -2.03 18.96; Cu -1.25 -1.32 -19.05; Cu 1.28 -1.32 -19.05; Cu -2.51 -2.03 18.96; Cu 2.55 -2.03 18.96; Cu 0.02 4.17 18.96; Cu -3.77 -1.32 -19.05; Cu 3.81 -1.32 -19.05; Cu -1.25 -0.01 19.92; Cu 1.28 -0.01 19.92; Cu 0.02 0.51 -20.19; Cu -3.78 -0.01 19.92; Cu 3.81 -0.01 19.92; Cu -1.25 2.61 -20.14; Cu 1.28 2.61 -20.14; Cu -2.51 0.51 -20.19; Cu 2.55 0.51 -20.19; Cu 0.02 2.12 20.36; Cu -1.25 -3.58 -20.14; Cu 1.28 -3.58 -20.14; Cu -2.51 2.12 20.36; Cu 2.55 2.12 20.36; Cu 0.02 -4.08 20.36; Cu 0.02 -5.68 -20.19; Cu 0.02 -1.72 -21.20; Cu -2.51 -1.72 -21.20; Cu 2.55 -1.72 -21.20; Cu 0.02 4.48 -21.20"}, "run_times": ["relaxations with the learned potential PET-MAD, which propose the guest's sites, 3 runs (108 to 232 atoms): 149 to 1,002 s each on 16 vCPUs (AMD EPYC).", "r²SCAN relaxation, 4 runs (108 to 109 atoms): 95 to 320 s each on 8 vCPUs (AMD EPYC).", "r²SCAN single point, with a search for lower electronic states, in the DFT code (108 atoms): 354 s on 16 vCPUs (AMD EPYC).", "r²SCAN single point, with a search for lower electronic states, in the DFT code, 11 runs (108 to 233 atoms): 31 to 169 s each on one H200.", "PBEsol stresses of the perfect crystal, for its lattice, in the DFT code (1 atoms): 4 s on 16 vCPUs (AMD EPYC).", "PBEsol single point, with a search for lower electronic states, in the DFT code, 2 runs (108 atoms): 428 to 451 s each on 8 vCPUs (AMD EPYC).", "RPBE stresses of the perfect crystal, for its lattice, in the DFT code (1 atoms): 5 s on 16 vCPUs (AMD EPYC).", "RPBE single point, with a search for lower electronic states, in the DFT code, 2 runs (108 atoms): 426 to 662 s each on 8 vCPUs (AMD EPYC).", "r²SCAN relaxation, 9 runs (232 to 233 atoms): 386 to 1,463 s each on 16 vCPUs (AMD EPYC, Intel Xeon).", "r²SCAN relaxation, 10 runs (232 to 233 atoms): 21 to 30 s each on one H200.", "PBEsol single point, with a search for lower electronic states, in the DFT code, 5 runs (232 to 233 atoms): 44 to 64 s each on one H200.", "RPBE single point, with a search for lower electronic states, in the DFT code, 5 runs (232 to 233 atoms): 43 to 70 s each on one H200."]}